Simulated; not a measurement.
{"property": "segregation of a dopant, solute or vacancy to a planar fault", "host": "ZnO", "host_structure": "wurtzite", "fault": "prismatic stacking fault on (1 1 -2 0), with a shift of 1/2[1 -1 0 1]", "guest": "Se on a site of O, neutral", "series": ["Guests on sites of O at the prismatic stacking fault on (1 1 -2 0), with a shift of 1/2[1 -1 0 1] in wurtzite ZnO"], "definition": "A segregation energy is that of the cell with the guest at a site, less that with it at the reference, 12.2 Å from the fault's middle. A negative one means that the fault binds the guest. The record is for this charge alone, which needn't be the stable one.", "method": "r²SCAN, with plane waves and PAW, in a fixed periodic cell of 240 sites, in which the faults lie 24 Å apart and the guest 10.4 Å from its images. The learned potential PET-MAD, which knows no charge, relaxed 24 starts, with the guest or its neighbours pushed off each site. r²SCAN relaxed every atom, from each ideal site and from a form off it, shaken and without symmetry. The plane waves faded out smoothly about a cutoff of 540 eV, with Gaussian smearing of 0.01 eV, and energies are taken to zero width. The k-mesh was 2×2×1, shifted off Γ. The DFT code's search for lower electronic states ran on each final structure, and included magnetic ones. HSE06 and PBEsol repeated the main sites as single points on r²SCAN's structures, at 510 and 510 eV. The structures were scaled by 0.999 for PBEsol, which brings the pure host to that functional's own volume. There is no spin–orbit coupling, and no vibration or temperature. Neighbours are listed out to 2.40 Å, or to 1.22 times the nearest one's distance if that is more.", "known_errors": "No segregation energy has been checked against a measurement. Wider or longer cells moved ten guests' energies by 0.003 eV (3%) on average, and at most by 0.019. A search with about three times the starts, and harder shakes, changed one of 32 cases drawn at random by over 0.01 eV: an interstitial H, by 0.08. None of those guests had a lone pair.", "segregation_energy_on_the_site_nearest_the_fault's_middle_eV": {"r2SCAN": -0.3, "HSE06": -0.3, "PBEsol": -0.265}, "agreement": "The methods agree on the sign. They span 0.035, or 12% of their mean size.", "sites": [{"height_ang": -0.93, "segregation_energy_eV": {"r2SCAN": -0.3, "HSE06": -0.3, "PBEsol": -0.265}, "r2SCAN": {"without_the_guest": {"neighbours_ang": "1 Zn at 1.936, 1 Zn at 1.970, 1 Zn at 1.975, 1 Zn at 2.062", "bader_charge_e": -1.29}, "neighbours_ang": "1 Zn at 2.343, 1 Zn at 2.359, 1 Zn at 2.382, 1 Zn at 2.567", "move_off_the_site_ang": 0.6, "bader_charge_e": -0.91, "gap_on_a_mesh_that_misses_the_band_edges_eV": 1.97}}, {"height_ang": -2.54, "segregation_energy_eV": {"r2SCAN": 0.069, "HSE06": 0.085, "PBEsol": 0.078}, "r2SCAN": {"without_the_guest": {"neighbours_ang": "1 Zn at 1.932, 2 Zn at 1.973, 1 Zn at 1.976", "bader_charge_e": -1.29}, "neighbours_ang": "1 Zn at 2.285, 1 Zn at 2.336, 2 Zn at 2.344", "move_off_the_site_ang": 0.05, "bader_charge_e": -0.86, "gap_on_a_mesh_that_misses_the_band_edges_eV": 1.99}}, {"height_ang": 4.15, "segregation_energy_eV": {"r2SCAN": -0.004}, "r2SCAN": {"without_the_guest": {"neighbours_ang": "2 Zn at 1.969, 2 Zn at 1.976", "bader_charge_e": -1.29}, "neighbours_ang": "2 Zn at 2.335, 1 Zn at 2.346, 1 Zn at 2.352", "move_off_the_site_ang": 0.03, "bader_charge_e": -0.89, "gap_on_a_mesh_that_misses_the_band_edges_eV": 2.02}}, {"height_ang": -5.77, "segregation_energy_eV": {"r2SCAN": -0.004}, "r2SCAN": {"without_the_guest": {"neighbours_ang": "3 Zn at 1.970, 1 Zn at 1.979", "bader_charge_e": -1.29}, "neighbours_ang": "3 Zn at 2.337, 1 Zn at 2.354", "move_off_the_site_ang": 0.04, "bader_charge_e": -0.88, "gap_on_a_mesh_that_misses_the_band_edges_eV": 2.03}}, {"height_ang": 10.62, "segregation_energy_eV": {"r2SCAN": 0.0}, "r2SCAN": {"without_the_guest": {"neighbours_ang": "3 Zn at 1.971, 1 Zn at 1.979", "bader_charge_e": -1.29}, "neighbours_ang": "3 Zn at 2.336, 1 Zn at 2.354", "move_off_the_site_ang": 0.04, "bader_charge_e": -0.88, "gap_on_a_mesh_that_misses_the_band_edges_eV": 2.05}}, {"height_ang": 12.24, "role": "the reference", "stands_at_eV": 0.0, "r2SCAN": {"without_the_guest": {"neighbours_ang": "3 Zn at 1.971, 1 Zn at 1.979", "bader_charge_e": -1.29}, "neighbours_ang": "3 Zn at 2.336, 1 Zn at 2.354", "move_off_the_site_ang": 0.04, "bader_charge_e": -0.88, "gap_on_a_mesh_that_misses_the_band_edges_eV": 2.06}}], "relaxation_volume_at_the_reference_from_the_cell's_pressure_r2SCAN_ang3": 15.4, "clean_fault_r2SCAN": {"energy_mJ_per_m2": 522, "expansion_along_the_normal_ang": 0.215, "volume_for_each_site_ang3": 11.92}, "perfect_crystal_r2SCAN": {"space_group": "P6_3mc (186)", "unstrained_cell_to_which_the_indices_refer": {"a_ang": 3.236, "b_ang": 3.236, "c_ang": 5.212, "alpha": 90.0, "beta": 90.0, "gamma": 120.0}, "bulk_modulus_at_fixed_shape_and_sites_GPa": 150, "unstrained_gap_eV": 1.26}, "structures_r2SCAN": {"about": "The atoms are those nearest the guest, in Å from it, with z along the fault's normal.", "cell_ang": [[10.423, 0.0, 0.0], [0.0, 11.208, 0.0], [-2.606, 0.0, 24.482]], "at_a_height_of_-0.93_ang": ["Se 0.000 0.000 0.000", "Zn -0.805 0.519 -2.139", "Zn -0.833 -0.796 2.058", "Zn 2.309 -0.552 -0.191", "Zn -0.650 -2.477 -0.171", "O -0.034 2.334 -1.972", "Zn -0.612 3.021 -0.234", "O -0.025 -2.620 1.712", "Zn -3.196 -0.579 -0.197", "O 2.693 0.335 -1.870", "O 2.734 -0.635 1.740", "O -2.755 -0.660 1.761", "O -2.743 0.329 -1.875", "Zn 1.934 2.162 -1.837", "O -0.024 0.268 3.436", "O -0.019 3.062 1.666", "O -0.036 -0.578 -3.532", "Zn 1.958 -2.517 1.674"], "at_the_reference": ["Se 0.000 0.000 0.000", "Zn -0.783 1.088 1.913", "Zn -0.783 1.088 -1.913", "Zn -0.778 -2.203 0.000", "Zn 2.354 -0.005 0.000", "Zn -3.180 -0.005 -0.001", "O 2.705 0.958 1.676", "O 2.705 0.958 -1.675", "O 2.706 -1.937 0.000", "O -0.031 2.884 1.698", "O -0.031 2.884 -1.698", "O -2.734 0.961 1.681", "O -0.029 -2.907 1.666", "O -0.029 -2.907 -1.666", "O -2.734 0.961 -1.683", "O -2.731 -1.944 -0.001", "O -0.029 0.011 3.361", "O -0.029 0.011 -3.361"]}, "run_times": ["r²SCAN relaxation of the perfect crystal, in the DFT code (4 atoms): 13 s on 8 vCPUs (AMD EPYC).", "a search of a boundary's structures on the learned potential PET-MAD (60 atoms): 88 s on 16 vCPUs (AMD EPYC).", "r²SCAN relaxation of a fault, with single points of it and of the perfect crystal, in the DFT code (60 atoms): 965 s on 16 vCPUs (Intel Xeon).", "a search of a guest's sites and forms on the learned potential PET-MAD (240 atoms): 213 s on 16 vCPUs (AMD EPYC).", "r²SCAN runs of the wide cell without a guest, in the DFT code, 2 runs (240 atoms): 19 to 194 s each on 16 vCPUs (AMD EPYC).", "r²SCAN relaxation and single point of a guest at one site, in the DFT code, 12 runs (240 atoms): 387 to 1,771 s each on 16 vCPUs (AMD EPYC, Intel Xeon).", "HSE06 single points on r²SCAN's structures, in the DFT code (240 atoms): 5,277 s on 32 vCPUs (AMD EPYC 9755).", "PBEsol search for the perfect crystal's volume, in the DFT code (4 atoms): 4 s on 8 vCPUs (AMD EPYC).", "PBEsol single points on r²SCAN's structures, in the DFT code, 3 runs (240 atoms): 243 to 612 s each on 16 vCPUs (AMD EPYC, Intel Xeon)."]}